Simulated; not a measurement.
{"what": "One Ar atom of 25 eV hits bare monoclinic HfO₂(-111), after adding 5.3 HF per nm², along the normal, as an ion from a plasma would", "aimed_at": "point 1 of an evenly scattered sequence", "series": "Other records change one of the energy, the projectile, the angle, the aim and the surface.", "method": "Born–Oppenheimer dynamics on r²SCAN forces from plane-wave PAW DFT in VASP, at a cutoff of 400 eV, with the PAW files O_GW_new, Hf_sv_GW, F_GW_new, H_GW and Ar_GW, the Γ point, Gaussian smearing of 0.08 eV and no dipole correction. Our script moved the atoms by velocity Verlet, with a varying time step. The slab was relaxed in r²SCAN, to forces of 0.04 eV/Å, and starts at rest, with no thermal or zero-point motion. The Ar arrives as a neutral atom with 25 eV far from the surface, and stands for an ion that has been neutralised on its way in. The atoms at the slab's back are on weak springs, with friction and a mass of at least 16 daltons, so that they take up the shock as a deep solid would. Atoms over 4.6 Å to the side of the first contact have a weaker friction, which takes up what would have spread sideways, unless the projectile has touched them or they're off their sites. Spin-polarised states are tried as atoms come loose. They're also tried every 70 steps while a bond is broken. From 94 fs on, up to 32 more trials come every four steps while a recoil of B, C, N, O, S, Se, Mo or W that has been torn from its bonds has no moment, or has come back with a high spin (when a lower one is tried), and up to 20 of them every ten steps while a bond is broken and there's no spin. A torn recoil counts as loose. If a trial's state is lower, and the atom or group that gains the moment is loose, that gets the difference back as motion, having been pulled back by too high a state. Otherwise the difference is lost. Whatever comes clear of the slab is taken out of the cell, and its energy is corrected for the rest of its way by calculating it and the slab apart. The run ends 60 fs after the last atom had 1 eV or was on its way out, or at a limit of time or steps. It goes on for up to 510 fs after the hardest collision while a halogen, or a projectile heavier than He, is driven in and most of the energy is potential, since it may then rebound. If a bond has changed, an atom other than H is over 2 Å from its place, or the slab has gained or lost an atom, it's then relaxed with its back held, which is a sudden quench.", "surface": "The slab was cut from the bulk crystal, with 3 trilayers, of which the lowest is held. Its back is bare and relaxed. The modified layer is the lowest of 13,445 structures that a search on learned potentials tried, of which r²SCAN+rVV10 in our DFT code relaxed and ranked the best. It needn't be the form that a plasma leaves. For this impact it was thickened by 3.2 Å of its crystal. The cell is Hf₄₈O₉₆F₇H₇, over 131 Å², and 13.6 Å thick. Here only 27 atoms count as its back, and the rest are free. Before the impact, as judged by distance, 7 of the cell's 7 F atoms are already bonded to the host.", "known_errors": "This is one trajectory, and no yield or mean. The first collision changes smoothly with the aim and the energy, but what leaves and what damage stays can change wholly with a shift of a few tenths of an Å, as a real surface's vibrations would bring. The surface is undamaged, where one under a plasma is soon disordered. The electrons stay in their ground state, so an ion's neutralisation energy and any heating of the electrons are left out. Along the part of its path that lies no more than 1 Å outside the slab, Lindhard and Scharff's formula puts the projectile's loss to them at 2.7 eV (11% of its energy), which is only a rough guide for so slow an atom, and ignores the slab's gap, which should lessen it. The usual cells' sizes and frictions were tested with the learned potential NEP89 and a ZBL repulsion, on 780 impacts of Ar at 25 to 75 eV on 13 surfaces, against cells of about 800 to 1,500 atoms, which for the amorphous ones were wider but no deeper. The projectile's fate was the same in 97%, and the energy that it kept differed by a mean 0.4% of the impact's. Where either cell lost an atom off its top, both lost as many in about 70%. The counts of broken bonds differed by 28% of their mean. This sort of impact hasn't been checked against measurements.", "doubts": ["Some of these results are doubtful; see the notes after them."], "depths": "Depths count down from the host's top, which is the highest atom of its own elements in the slab at rest, outside any loose molecule, and are negative above that. Bonds are judged by distance.", "first_atoms_near_the_line_of_flight_in_r²SCAN": [{"atom": "H", "depth_Å": 0.75, "off_the_line_by_Å": 1.68, "bonded_to": "1 O", "its_shortest_bond_Å": 0.98, "Bader_charge_e": 0.7}, {"atom": "O", "depth_Å": 1.72, "off_the_line_by_Å": 1.51, "bonded_to": "3 Hf and 1 H", "its_shortest_bond_Å": 0.98, "Bader_charge_e": -1.4}, {"atom": "Hf", "depth_Å": 2.51, "off_the_line_by_Å": 0.55, "bonded_to": "6 O", "its_shortest_bond_Å": 1.96, "Bader_charge_e": 2.61}, {"atom": "O", "depth_Å": 2.6, "off_the_line_by_Å": 1.96, "bonded_to": "3 Hf", "its_shortest_bond_Å": 2.05, "Bader_charge_e": -1.3}], "outcome_in_r²SCAN": "The Ar is reflected, and keeps 10.49 eV (42.0% of its energy). Nothing else leaves within 297 fs. No bond is left broken or new.", "the_trajectory_in_r²SCAN": {"fs": 297, "steps": 203, "the_projectile's_greatest_depth_Å": 1.05, "its_closest_approaches_Å": {"F": 2.82, "H": 1.89, "Hf": 1.6, "O": 1.99}, "what_came_clear": [{"what": "Ar", "through": "the top", "clear_after_fs": 96, "kinetic_energy_far_away_eV": 10.49, "degrees_from_the_normal": 23, "turned_by_degrees": 157, "cost_of_the_rest_of_its_way_when_taken_out_eV": 0.02}], "greatest_kinetic_energy_of_one_of_the_slab's_atoms_eV": {"O": {"in_the_trajectory": 2.07, "from_a_head-on_collision_of_two_free_atoms": 20.42}, "Hf": {"in_the_trajectory": 8.98, "from_a_head-on_collision_of_two_free_atoms": 14.94}, "F": {"in_the_trajectory": 0.27, "from_a_head-on_collision_of_two_free_atoms": 21.84}, "H": {"in_the_trajectory": 0.25, "from_a_head-on_collision_of_two_free_atoms": 2.4}}, "where_the_energy_is_at_the_end_eV": {"the_motion_of_all_that_left": 10.49, "the_motion_of_all_that_stayed": 4.96, "potential_energy": 6.85, "taken_up_by_friction": 3.23, "lost_by_the_total's_error": -0.53}, "some_steps": {"columns": ["fs", "the projectile's depth, Å", "its kinetic energy, eV", "its nearest atom, Å", "the slab's kinetic energy, eV", "the potential energy, eV"], "rows": [[1.2, -1.89, 25.04, "H 3.13", 0.0, -0.04], [7.1, -1.24, 25.06, "H 2.60", 0.0, -0.06], [13.0, -0.59, 24.88, "H 2.14", 0.0, 0.11], [18.9, 0.06, 23.51, "H 1.89", 0.11, 1.37], [26.2, 0.77, 13.7, "Hf 1.82", 1.24, 9.99], [31.7, 1.05, 0.55, "Hf 1.60", 5.11, 19.44], [40.2, 0.77, 8.62, "H 2.10", 10.64, 5.73], [49.2, 0.21, 10.2, "H 2.01", 9.09, 5.75], [58.2, -0.36, 10.4, "H 2.10", 7.57, 7.06], [67.2, -0.95, 10.47, "H 2.40", 6.55, 7.99], [85.2, -2.13, 10.51, "F 3.27", 5.75, 8.73], [94.2, -2.72, 10.51, "F 3.59", 5.0, 9.45], [134.7, null, null, null, 4.87, 9.35], [296.7, null, null, null, 4.96, 6.85]]}}, "the_hardest_collision": {"about": "The step with the greatest force on the projectile, before anything had left. Its potential energy counts from the slab at rest and the projectile far away, and is a single point in each method on r²SCAN's structures.", "fs": 31.7, "depth_Å": 1.05, "nearest_atom": "Hf", "distance_Å": 1.6, "r²SCAN_force_eV_per_Å": 65.5, "the_projectile's_kinetic_energy_eV": 0.55, "potential_energy_eV": {"r²SCAN": 19.44, "r²SCAN+rVV10": 19.23, "PBEsol": 18.68, "RPBE": 20.33}, "the_methods'_spread": "1.65 eV, which is 7% of the impact's energy"}, "starting_structure": {"about": "36 atoms at and beneath the first contact, relaxed in r²SCAN. All places are in Cartesian Å, with x and y from the aim, and z from the host's top. The line of flight crosses x = y = 0 at z = 2.33.", "cell": [[11.87, 0.0, 0.0], [-4.945, 11.033, 0.0], [0.0, 0.0, 27.6]], "r²SCAN_gap_on_these_k-points_eV": 4.42, "atoms": ["H 4.65 -0.64 0.02", "F 0.14 3.49 -0.16", "F -2.61 2.28 -0.60", "F 3.19 -1.18 -0.62", "H -0.47 1.61 -0.75", "F 1.45 -4.80 -1.26", "F -4.04 -1.06 -1.28", "F 2.28 2.61 -1.28", "O -0.44 1.45 -1.72", "O -1.26 -2.05 -1.77", "Hf 0.52 3.63 -2.08", "O 1.17 -2.28 -2.23", "Hf -0.18 -3.87 -2.27", "O -4.48 1.43 -2.36", "Hf 0.02 -0.55 -2.51", "Hf 3.13 -1.67 -2.56", "Hf -2.56 2.00 -2.57", "O 1.95 0.13 -2.60", "Hf 3.22 1.72 -2.88", "Hf -3.02 -1.95 -2.89", "O -2.02 0.05 -3.20", "O -1.23 3.50 -3.34", "O 4.34 -0.10 -3.43", "O -1.90 -3.78 -3.46", "O 1.47 2.64 -3.70", "O 0.88 -4.60 -3.78", "O -0.02 -0.85 -4.44", "O 2.71 -1.72 -4.80", "O -2.89 1.95 -4.80", "O -2.72 -1.85 -4.99", "O 3.53 1.83 -4.99", "Hf -1.75 0.11 -5.35", "O -0.47 1.68 -5.54", "Hf 1.47 2.31 -5.70", "Hf 0.97 -1.68 -6.05", "O 1.95 0.30 -6.34"]}, "notes_on_the_results": {"doubts": ["The total energy rose by up to 0.53 eV (2% of the impact's energy)."]}, "run_times": ["r²SCAN relaxation in VASP, 2 runs (158 atoms): 2,027 to 3,751 s each on 32 vCPUs (AMD EPYC, Intel Xeon).", "single points of a free atom or molecule in VASP, in several spin states (r²SCAN) (1 atoms): 32 s on 16 vCPUs (AMD EPYC).", "a leg of a r²SCAN trajectory in VASP, 4 runs (159 atoms): 1,594 to 7,926 s each on 32 vCPUs (AMD EPYC).", "single points in VASP (r²SCAN, r²SCAN+rVV10, PBEsol, RPBE), 2 runs (158 to 159 atoms): 512 to 768 s each on 32 vCPUs (AMD EPYC).", "single points of a free atom or molecule in VASP, in several spin states (r²SCAN, r²SCAN+rVV10, PBEsol, RPBE) (1 atoms): 54 s on 16 vCPUs (AMD EPYC).", "r²SCAN single point in VASP, with Bader's charges by critic2 (158 atoms): 409 s on 32 vCPUs (Intel Xeon)."]}